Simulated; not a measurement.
{"formula": "BeInPO4", "space_group": "Pna2_1", "property": "Bader charges", "method": {"name": "r²SCAN, with Bader's analysis of the density", "program": "our DFT code", "known_error": "In our tests on over 100 crystals, our DFT code's and VASP's mean charges of an element differed by 0.01 e in the median, and by about 0.3 e at most, in perchlorates, where our DFT code's match a calculation with all the electrons."}, "notes": ["A Bader charge is not an oxidation state: in a salt it's usually smaller, and in an alloy it also counts how the atoms share the space.", "Our own script averages the atoms' charges, and gives any maximum of the density on a bond between two like atoms of a non-metal or metalloid to those atoms.", "The remaining notes are on the crystal's structure and ground state.", "The gap in r²SCAN is typically 20 to 30% too narrow, by our tests."], "values": {"mean_charges_e": {"Be": 1.77, "In": 0.84, "P": 3.9, "O": -1.63}, "mean_basin_volumes_Å3": {"Be": 1.4, "In": 26.2, "P": 2.7, "O": 14.8}}, "structure": {"cell": {"a": 9.516, "b": 7.904, "c": 4.762}, "sites": [["Be", "4a", 0.1438, 0.1156, 0], ["In", "4a", 0.0565, 0.3644, 0.4792], ["P", "4a", 0.165, 0.9156, 0.5029], ["O", "4a", 0.0198, 0.8363, 0.5511], ["O", "4a", 0.1785, 0.0804, 0.6742], ["O", "4a", 0.1894, 0.9552, 0.1909], ["O", "4a", 0.2225, 0.2895, 0.1038]], "relaxed_in": "r²SCAN", "starting_structure": "a guess, made by putting other elements into another crystal's structure, and relaxing or resizing it with learned potentials"}, "ground_state": {"method": "r²SCAN", "program": "our DFT code", "energy_above_hull_meV_per_atom": 0, "magnetic_order": "none"}, "run_times": {"this_property": ["Our DFT code, r²SCAN single point with Bader charges (28 atoms, 108 k-points): 23 s on 16 vCPUs (Intel Xeon)."]}}